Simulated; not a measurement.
{"formula": "TeS", "space_group": "P1", "property": "surface energy and band edges", "of": {"face": "(0 1 1)", "terminations": ["half a plane of Te, with S at 0.44 Å beneath it as cut", "half a plane of Te, with S at 0.60 Å beneath it as cut"]}, "method": {"name": "r²SCAN+rVV10 on a slab, with HSE06 for the band edges that are marked so", "program": "dft", "known_error": "We haven't tested such a face's values against measurement."}, "notes": ["The surface stress is rough: in our test on one face of a metal, it went from 0.8 to 1.9 N/m with the mesh and the thickness.", "Layers, chains or molecules can stay where the learned potential left them, with forces under the limit, so the outer atoms' moves are unsure.", "The cut leaves half of one plane on each side, and a face that ends in a whole plane can have very different values.", "The cut breaks 1.1 Te–S (2.51 Å) and 1.1 Te–Te (2.82 Å) bonds per nm², for the two new faces together.", "The slab's two sides differ, so its energy and stress are their means, and any pair of numbers is in the order of the terminations.", "The slab is bare and stoichiometric. A learned potential (PET-OMat) chose its cut and starting positions, from which r²SCAN+rVV10 relaxed it, with its middle held. A reconstruction may have been missed.", "The remaining notes are on the crystal's structure and ground state.", "Without spin–orbit coupling, a narrow gap in r²SCAN+rVV10 of a compound of Sb, Te, Hg or Tl can be too wide as well as too narrow.", "With spin–orbit coupling a gap in r²SCAN+rVV10 is usually too narrow, so it needn't be nearer the real one than the gap without."], "caution": "Some of these results are doubtful; see the notes after them.", "structure": {"cell": {"a": 4.274, "b": 4.384, "c": 10.332, "alpha": 89.4, "beta": 89.12, "gamma": 62.41}, "sites": [["Te", "1a", 0, 0, 0], ["Te", "1a", 0.0013, 1.0016, 0.524], ["Te", "1a", 0.7335, 0.7283, 0.3352], ["S", "1a", 0.5356, 0.1928, 0.1678], ["S", "1a", 0.5262, 0.2045, 0.6948], ["S", "1a", 0.725, 0.8136, 0.8319]], "relaxed_in": "r²SCAN+rVV10", "starting_structure": "a guess, made by putting other elements into another crystal's structure, and relaxing or resizing it with learned potentials", "slab": {"atoms": 72, "thickness_A": 21.8, "surface_cell": {"a": 8.55, "b": 11.18, "gamma": 80.4}}}, "values": {"mean_surface_energy_J_per_m2": 0.27, "ionisation_energy_eV": null, "electron_affinity_eV": null, "mean_tensile_surface_stress_averaged_over_directions_N_per_m": 0.3, "outer_atoms_move_out_from_slab_middle_A": [{"Te": -0.02}, {"Te": -0.18}]}, "ground_state": {"method": "r²SCAN+rVV10", "program": "dft", "energy_above_hull_meV_per_atom": 38, "magnetic_order": "none"}, "notes_on_the_results": {"notes": ["Once relaxed, the slab seems to have an electric field inside, which tilts its levels from one face to the other. So its levels are unreliable, and aren't given as values.", "The slab has next to no gap, because its faces have states of their own or charge passes between them. Moments or a larger reconstruction could open a gap and lower the energy.", "The values leave out spin–orbit coupling, which takes the crystal's gap from 1.01 to 0.88 eV, and can move both band edges.", "Another cut of this face, which the learned potential puts about as low or lower, wasn't calculated to the end or failed a check."]}, "run_times": {"this_property": ["The learned potential PET-OMat, first guess at the structure, which DFT may not use (6 atoms): 12 s on 4 vCPUs (AMD EPYC).", "The learned potential PET-OMat, screening and relaxations of candidate slabs, 5 runs (at most 128 atoms): from 63 s (1 face) to 4.9 min (14 faces) on 16 vCPUs (AMD EPYC), summing to 12 min.", "r²SCAN+rVV10 single point, 27 runs: from 11 s (12 atoms, 120 k-points) to 3.0 min (72 atoms, 35 k-points, cell with vacuum) on 16 vCPUs, summing to 32 min.", "r²SCAN+rVV10 single point, 5 runs: from 12 s (6 atoms, 70 k-points) to 19 s (12 atoms, 42 k-points) on 4 vCPUs (AMD EPYC), summing to 75 s.", "r²SCAN+rVV10 relaxation in a fixed cell, 4 runs (cell with vacuum): from 59 s (48 atoms, 4 k-points, 8 steps) to 2.2 min (72 atoms, 6 k-points, 8 steps) on 16 vCPUs (AMD EPYC), summing to 6.4 min.", "r²SCAN+rVV10 single point with band energies, 2 runs (72 atoms, 12 k-points, bands at 17 k-points, cell with vacuum): 2.8 to 3.4 min each on 16 vCPUs (AMD EPYC).", "r²SCAN+rVV10 single point with band energies, 2 runs (6 atoms, bands at 1 k-point): 10 s (50 k-points) and 18 s (96 k-points) on 4 vCPUs.", "HSE06 single point with band energies (6 atoms, 96 k-points, bands at 7 k-points): 35 s on 16 vCPUs (AMD EPYC).", "HSE06 single point, 2 runs (48 atoms, 4 k-points, cell with vacuum): 97 s to 1.8 min each on 16 vCPUs (AMD EPYC).", "Together these used 16 vCPU-hours.", "These runs were for 7 cuts of its faces together."]}}